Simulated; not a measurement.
{"material": "P-3m1 BaMg₂P₂(0001) on F-43m CdSe(111)A", "family": "junctions of semiconductors and insulators", "design": {"substrate": "CdSe F-43m", "film": "BaMg2P2", "fit": 1}, "method": "One abrupt interface between two stoichiometric slabs in vacuum, at 0 K, with the film strained to the substrate. Indices are on the axes of each space group's standard setting. Each crystal was relaxed beforehand in r²SCAN+rVV10 in VASP. The learned potential PET-MAD ranked its faces and endings, and with D3 chose the arrangement, and but for magnetic metals and some other magnets set the film's thinning and inner displacements and each slab's far face, which DFT holds as they are. r²SCAN+rVV10 in our DFT code (PAW, 480 eV, dipole correction) relaxed up to 6 Å on each side of the interface, and the same atoms of each slab alone, for up to three pairs of endings. The values are those of the pair with the highest work of separation less the cost of its two cuts, which is the potential's less what the bare slabs gain in DFT. Band edges are those of the unstrained bulk crystals in HSE06, plus any spin–orbit shift from r²SCAN in VASP, lined up by the atoms' potentials in each slab's middle, and followed to the interface along any field there.", "check_against_measurements": {"summary": "The valence offsets were compared with published measurements on 103 pairs, whatever face was measured, and the conduction offsets on 40, many of them derived from measured gaps. They were 0.91 and 0.93 eV off (root mean square). Half of the valence offsets were within 0.38 eV, but 19 missed by over 1 eV, and the worst by 3.9 eV. Sorted afterwards, those with a face that is said to be made neutral by a partly filled plane, or with a warning of a field, did no better than predicting no change, and those with a gap of over 6 eV were about 1.2 eV off. The work and the dipole are unchecked. About a fifth of the library was added after this comparison: most of its magnets, ordered alloys and semimetals, every crystal of over 24 atoms, and those with Pr, Nd or a noble gas.", "properties": {"valence offset": {"bar": "missed, with a mean error in a change of 0.92 eV, against a bar of 0.35 and 1.76 for predicting no change", "least_change_taken_as_resolved": "0.95 eV"}, "conduction offset": {"bar": "missed, with a mean error in a change of 0.70 eV, against a bar of 0.35 and 1.42 for predicting no change", "least_change_taken_as_resolved": "0.95 eV"}}}, "known_limit": "Our DFT code often warns that a k-mesh, which is shifted off Γ, lacks the crystal's symmetry. For 107 bulk crystals with that warning, the HSE06 gaps were within 0.1 eV of VASP's. Its effect on the slabs is untested.", "warnings": ["Nothing tests how far the two crystals would react in time, or whether this interface could be grown. Other faces, endings or oxygen contents can give very different values."], "caution": "Some of these results are doubtful; see the notes after them.", "substrate": {"formula": "CdSe", "space_group": "F-43m", "lattice_lengths_A": [6.111, 6.111, 6.111], "face": "(111)A", "cells_in_the_ending": 4, "outer_planes_before_relaxing": "Cd₃, Se₄ at 0.9 Å", "on_the_relaxed_bare_face": "each element's outermost atom lies at a depth of 0.0 Å for Cd and 0.0 Å for Se", "hse06_gap_eV": 1.39, "r2scan_rvv10_gap_without_spin_orbit_coupling_eV": 1.01, "spin_orbit_coupling_included": true, "bare_ionisation_energy_eV": 5.52, "bare_electron_affinity_eV": 4.13}, "film": {"formula": "BaMg2P2", "space_group": "P-3m1", "lattice_lengths_A": [4.35, 4.35, 7.578], "face": "(0001)", "cells_in_the_ending": 1, "outer_planes_before_relaxing": "Mg, P at 0.8 Å, Ba at 2.9 Å", "on_the_relaxed_bare_face": "each element's outermost atom lies at a depth of 0.0 Å for Mg, 0.6 Å for P and 2.7 Å for Ba", "note": "The lattice lengths are the unstrained crystal's, and the bare levels the strained film's.", "hse06_gap_eV": 1.76, "r2scan_rvv10_gap_without_spin_orbit_coupling_eV": 1.44, "spin_orbit_coupling_included": true, "bare_ionisation_energy_eV": 4.33, "bare_electron_affinity_eV": 2.57}, "fit": "4 cells of BaMg₂P₂(0001) on 4 of CdSe(111)A, with [1-210] along [10-1], in 64.7 Å² and 116 atoms; the film is strained by −0.7% and −0.7% in the plane and +0.4% along its normal", "values": {"valence_offset_eV": 0.54, "conduction_offset_eV": 0.9, "work_of_separation_J_per_m2": 1.14, "shortest_distance_across_A": 2.66, "interface_dipole_eV": -0.66, "alignment": "staggered (type II), with the lower conduction edge in CdSe and the higher valence edge in BaMg₂P₂"}, "standard_errors": {}, "definitions": {"valence_offset_eV": "The film's valence edge less the substrate's.", "conduction_offset_eV": "The film's conduction edge less the substrate's.", "work_of_separation_J_per_m2": "The energy to part the interface into two relaxed slabs, with the film still strained.", "shortest_distance_across_A": "The shortest distance between an atom of the substrate and one of the film.", "interface_dipole_eV": "How far joining raises the film's levels against the substrate's, from where a common vacuum level puts them."}, "search": ["the learned potential PET-MAD, with D3's dispersion, relaxed 32 placings of 2 pairs of endings, and has a work of separation of 1.22 J/m² for this one", "CdSe(111)A is made neutral by a partly filled outer plane, and ends, before relaxing and in 4 cells of its face, in Cd₃, Se₄ at 0.9 Å", "BaMg₂P₂ ends, before relaxing and in one cell of its face, in Mg, P at 0.8 Å, Ba at 2.9 Å"], "other_endings": ["in the same DFT with CdSe ending in Se, Cd₄ at 2.6 Å, which ranks 0.62 J/m² behind: valence offset +0.88 eV, conduction offset +1.24 eV, dipole −0.94 eV and work of separation 0.63 J/m², with a bare ionisation energy of 6.14 eV for CdSe and P–Cd nearest across (its joined cell's furthest atom, of Se, moved 2.75 Å; less sure, for a rearranged joined cell and a rearranged bare slab)"], "bonding": "shortest distance across 2.66 Å (Mg–Se, the film's atom first); contacts within 1.17 times their covalent radii and 0.7 Å of both atoms' shortest: Mg–Se 6.2 per nm² at 2.66–2.72 Å, P–Cd 4.6 per nm² at 2.68 Å, Mg–Cd 13.9 per nm² at 3.21–3.31 Å", "structure": {"cell_A": [[8.642, 0.0, 0.0], [-4.321, 7.484, 0.0], [0.0, 0.0, 60.48]], "symbols": "Cd Se Se Se Se Cd Cd Cd Cd Se Se Se Se Cd Cd Cd Cd Se Se Se Se Cd Cd Cd Cd Se Se Se Se Cd Cd Cd Cd Se Se Se Se Cd Cd Cd Cd Se Se Se Se Cd Cd Cd Cd Se Se Se Se Cd Cd Cd Mg P Ba P Mg Mg P Ba P Mg Mg P Ba P Mg Mg P Ba P Mg Mg P Ba P Mg Mg P Ba P Mg Mg P Ba P Mg Mg P Ba P Mg Mg P Ba P Mg Mg P Ba P Mg Mg P Ba P Mg Mg P Ba P Mg", "substrate_atoms": 56, "positions_from_the_learned_potential_A": [[6.51, 1.25, 7.42], [2.17, 6.33, 8.44], [4.42, 2.44, 8.44], [-2.16, 6.24, 8.23], [-0.07, 2.45, 8.46], [-4.14, 7.38, 9.43], [-2.15, 3.95, 9.43], [-0.17, 7.38, 9.42], [2.19, 3.74, 9.13], [-4.32, 7.48, 12.05], [-2.16, 3.75, 12.05], [-0.0, 7.48, 12.04], [2.16, 3.74, 11.85], [2.16, 1.25, 12.86], [0.0, 4.99, 12.86], [6.48, 1.25, 12.86], [4.32, 4.99, 12.86], [2.16, 1.25, 15.51], [0.0, 4.99, 15.51], [6.48, 1.25, 15.51], [4.32, 4.99, 15.51], [4.32, 2.49, 16.39], [2.16, 6.24, 16.39], [0.0, 2.49, 16.39], [-2.16, 6.24, 16.39], [4.32, 2.49, 19.04], [2.16, 6.24, 19.04], [0.0, 2.49, 19.04], [-2.16, 6.24, 19.04], [-2.16, 3.74, 19.92], [0.0, -0.0, 19.92], [2.16, 3.74, 19.92], [-0.0, 7.48, 19.92], [-2.16, 3.74, 22.56], [0.0, -0.0, 22.56], [2.16, 3.74, 22.56], [-0.0, 7.48, 22.56], [0.0, 4.99, 23.45], [2.16, 1.25, 23.45], [4.32, 4.99, 23.45], [6.48, 1.25, 23.45], [-0.0, 4.99, 26.12], [2.15, 1.23, 26.1], [4.32, 4.99, 26.09], [6.49, 1.24, 26.09], [2.16, 6.23, 26.97], [4.32, 2.48, 26.86], [-2.16, 6.23, 26.97], [-0.0, 2.5, 26.97], [2.34, 6.31, 29.61], [4.32, 2.46, 29.55], [-2.36, 6.31, 29.61], [-0.01, 2.24, 29.61], [-2.04, 3.78, 30.27], [-0.01, 7.31, 30.26], [2.03, 3.78, 30.26], [2.16, 3.7, 53.06], [2.16, 6.2, 52.5], [-0.0, 4.96, 50.31], [2.16, 3.71, 48.21], [2.16, 6.2, 47.45], [2.16, 3.71, 45.59], [2.16, 6.2, 44.83], [0.0, 4.95, 42.72], [2.16, 3.71, 40.6], [2.16, 6.2, 39.84], [2.16, 3.71, 37.98], [2.16, 6.2, 37.22], [-0.0, 4.95, 35.07], [2.15, 3.71, 32.94], [2.29, 6.28, 32.25], [4.32, 7.44, 53.06], [-0.0, 2.46, 52.5], [6.48, 1.22, 50.31], [4.32, 7.45, 48.21], [0.0, 2.46, 47.45], [4.32, 7.45, 45.59], [0.0, 2.46, 44.83], [6.48, 1.21, 42.72], [4.32, 7.45, 40.6], [0.0, 2.46, 39.84], [4.32, 7.45, 37.98], [0.0, 2.46, 37.22], [6.47, 1.22, 35.12], [4.32, 7.45, 33.23], [-0.0, 2.31, 32.25], [6.48, 3.7, 53.06], [-2.16, 6.2, 52.5], [4.32, 4.96, 50.31], [6.48, 3.71, 48.21], [-2.16, 6.2, 47.45], [6.48, 3.71, 45.59], [-2.16, 6.2, 44.83], [4.32, 4.95, 42.72], [6.48, 3.71, 40.6], [-2.16, 6.2, 39.84], [6.48, 3.71, 37.98], [-2.16, 6.2, 37.22], [4.32, 4.94, 35.12], [6.49, 3.71, 32.94], [-2.3, 6.28, 32.25], [-0.0, 7.44, 53.06], [4.32, 2.46, 52.5], [2.16, 1.22, 50.31], [0.0, 7.45, 48.21], [4.32, 2.46, 47.45], [0.0, 7.45, 45.59], [4.32, 2.46, 44.83], [2.16, 1.21, 42.72], [0.0, 7.45, 40.6], [4.32, 2.46, 39.84], [0.0, 7.45, 37.98], [4.32, 2.46, 37.22], [2.17, 1.22, 35.13], [-0.0, 7.44, 32.94], [4.32, 2.46, 32.25]], "relaxed_positions_A": [[6.51, 1.25, 7.42], [2.17, 6.33, 8.44], [4.42, 2.44, 8.44], [-2.16, 6.24, 8.23], [-0.07, 2.45, 8.46], [-4.14, 7.38, 9.43], [-2.15, 3.95, 9.43], [-0.17, 7.38, 9.42], [2.19, 3.74, 9.13], [-4.32, 7.48, 12.05], [-2.16, 3.75, 12.05], [-0.0, 7.48, 12.04], [2.16, 3.74, 11.85], [2.16, 1.25, 12.86], [0.0, 4.99, 12.86], [6.48, 1.25, 12.86], [4.32, 4.99, 12.86], [2.16, 1.25, 15.51], [0.0, 4.99, 15.51], [6.48, 1.25, 15.51], [4.32, 4.99, 15.51], [4.32, 2.49, 16.39], [2.16, 6.24, 16.39], [0.0, 2.49, 16.39], [-2.16, 6.24, 16.39], [4.32, 2.49, 19.04], [2.16, 6.24, 19.04], [0.0, 2.49, 19.04], [-2.16, 6.24, 19.04], [-2.16, 3.74, 19.92], [0.0, 0.0, 19.92], [2.16, 3.74, 19.92], [0.0, 7.48, 19.92], [-2.16, 3.74, 22.56], [0.0, 0.0, 22.56], [2.16, 3.74, 22.56], [0.0, 7.48, 22.56], [0.0, 4.99, 23.45], [2.16, 1.25, 23.45], [4.32, 4.99, 23.45], [6.48, 1.25, 23.45], [-0.0, 4.99, 26.1], [2.15, 1.24, 26.08], [4.32, 4.99, 26.08], [6.49, 1.24, 26.08], [2.16, 6.23, 26.97], [4.32, 2.48, 26.87], [-2.16, 6.23, 26.98], [0.0, 2.5, 26.97], [2.35, 6.31, 29.6], [4.32, 2.46, 29.54], [-2.36, 6.32, 29.6], [-0.0, 2.24, 29.6], [-2.04, 3.78, 30.26], [-0.01, 7.31, 30.26], [2.04, 3.78, 30.26], [2.15, 3.71, 53.07], [2.15, 6.2, 52.51], [-0.01, 4.96, 50.32], [2.15, 3.71, 48.23], [2.15, 6.21, 47.47], [2.15, 3.71, 45.6], [2.15, 6.21, 44.84], [-0.01, 4.96, 42.73], [2.15, 3.71, 40.62], [2.15, 6.21, 39.86], [2.15, 3.71, 38.0], [2.15, 6.21, 37.24], [-0.0, 4.96, 35.08], [2.15, 3.72, 32.93], [2.3, 6.29, 32.26], [4.31, 7.45, 53.07], [-0.01, 2.46, 52.51], [6.47, 1.22, 50.32], [4.32, 7.46, 48.23], [-0.01, 2.47, 47.47], [4.32, 7.46, 45.6], [-0.01, 2.47, 44.84], [6.48, 1.22, 42.73], [4.32, 7.46, 40.62], [-0.01, 2.47, 39.86], [4.32, 7.46, 38.0], [-0.01, 2.47, 37.24], [6.46, 1.22, 35.14], [4.32, 7.46, 33.25], [-0.0, 2.31, 32.26], [6.47, 3.71, 53.07], [-2.17, 6.2, 52.51], [4.31, 4.96, 50.32], [6.48, 3.71, 48.23], [-2.17, 6.21, 47.47], [6.48, 3.71, 45.6], [-2.17, 6.21, 44.84], [4.32, 4.96, 42.73], [6.48, 3.71, 40.62], [-2.17, 6.21, 39.86], [6.48, 3.71, 38.0], [-2.17, 6.21, 37.24], [4.32, 4.95, 35.14], [6.49, 3.72, 32.94], [-2.3, 6.29, 32.26], [-0.01, 7.45, 53.07], [4.31, 2.46, 52.51], [2.15, 1.22, 50.32], [-0.01, 7.46, 48.23], [4.32, 2.47, 47.47], [-0.01, 7.46, 45.6], [4.32, 2.47, 44.84], [2.15, 1.22, 42.73], [-0.01, 7.46, 40.62], [4.32, 2.47, 39.86], [-0.01, 7.46, 38.0], [4.32, 2.47, 37.24], [2.17, 1.23, 35.14], [-0.0, 7.44, 32.94], [4.32, 2.46, 32.26]], "largest_force_eV_per_A": 0.033}, "notes_on_the_results": {"warnings": ["CdSe's bare levels, and so the dipole, are those of its partly filled plane, and may be far from a real surface's. So may the line-up, where the crystals hardly bond."]}, "run_times": ["structure search with the learned potential PET-MAD and D3 (116 atoms): 211 s on 16 vCPUs (AMD EPYC).", "r²SCAN+rVV10 potentials and edges of a bulk crystal in our DFT code, 2 runs (2 to 5 atoms): 4 to 6 s each on 16 vCPUs (AMD EPYC, Intel Xeon).", "HSE06 band edges of a bulk crystal in our DFT code, 2 runs (2 to 5 atoms): 8 to 11 s each on 16 vCPUs (AMD EPYC, Intel Xeon).", "r²SCAN+rVV10 relaxation of a slab in our DFT code, 5 runs (56 to 116 atoms): 33 to 334 s each on 16 vCPUs (AMD EPYC, Intel Xeon).", "r²SCAN+rVV10 single point of a slab in our DFT code, 5 runs (56 to 116 atoms): 107 to 606 s each on 16 vCPUs (AMD EPYC, Intel Xeon)."]}